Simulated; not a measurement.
{"capacitor": "A film of wurtzite Al₀.₆₇Sc₀.₃₃N (0001), 8 cation planes thick, at the polar bulk's lattice, between Pt(111) electrodes, polarised upwards, with one added N atom in the layer of cation plane 7", "model": "It's a periodic stack at 0 K, which starts as one domain with abrupt, coherent interfaces, though the search may move their outermost anions. One slab of the electrode joins the film's top to the next image's bottom, which shorts the capacitor. The cell's area is 55.3 Å², each plane has 6 of the film's cations, and the electrodes are strained onto it. The alloy is one ordered arrangement, with the same composition in every layer, and its rarer cations in zigzag chains of neighbours across the film, so its gap can differ from a random alloy's. Unless a change is named, the film starts stoichiometric, in whole bilayers. Polarisation is counted from the flat, layered form's, so it points to the metal-polar face.", "method": "Plane-wave PAW DFT in VASP 6.6.1 at 520 eV, with 3 irreducible k-points, Gaussian smearing of 0.15 eV and no spin. For each face the learned potential PET-MAD proposed structures, from a basin-hopping search of the registry and the outermost atoms' places, at one orientation of the electrode. Where it found several low ones, they were ranked by three DFT steps each, in a film of 6 cation planes whose middle was held as in the bulk. The whole stack's atoms and its third cell vector were then relaxed in r²SCAN+rVV10, with PET-MAD proposing the steps. Every other method is a single point on that structure. In that relaxed stack PET-MAD tried 24 places for the atom. After three DFT steps its best starts had 0.00 eV and 0.02 eV over the one that was relaxed in r²SCAN+rVV10, as a neutral cell. The defect repeats every 55 Å² (1.8×10¹⁴ cm⁻²), with its nearest image 5.6 Å away. A defect can trade electrons with the electrodes, and a charged one is then a sheet of charge, which can cost more than a dilute one would. The N comes from N₂ at 0 K, with no zero-point energy or correction of the molecule's binding. Where atoms took each other's sites, the defect is given where it ended. The bands' shifts are those of the electrostatic potential at the cations. A barrier is the distance from the Fermi level to the film's band edge, extrapolated to its outermost cations along the straight line of the electrostatic potential at its middle's atoms, whose slope is the field. In a polar (001) fluorite that line is fitted with a tail from each face, which falls to 31% a plane, so its field is the one that the middle would have without the faces' distortions. r²SCAN+rVV10's edges are those of a crystal that repeats the film's middle, on a Γ-centred mesh and without spin–orbit coupling. A layer's offset is null where it lacks a fifth or more of the bulk's anions.", "known_errors": "These energies have no measured values to be checked against. Faces of nearly the same energy can have very different barriers, and the search can miss a lower one. Between HfO₂, Hf₀.₅Zr₀.₅O₂ and ZrO₂ on one electrode, beyond the usual shift between those films, 30% of the barriers differed by over 0.25 eV (14% of their mean), and the worst by 2.5 eV, which can reverse the change on switching. So such a difference may come from the face that was found, and not from the film or electrode.", "numerical_checks": "The relaxation took 4 DFT points, and left a largest force of 0.030 eV/Å. A single point with spin ended with moments of up to 0.19 µB, on N, and an energy 0.057 eV a cell lower.", "the_film's_bulk": {"lattice": "stress-free", "atoms_in_its_cell": 12, "that_cell's_r²SCAN+rVV10_edges_A": [5.636, 5.657, 4.96], "angles_deg": [90.0, 90.0, 119.9], "gaps_eV": {"r²SCAN+rVV10": 3.28, "PBEsol": 2.8, "LDA": 2.75, "RPBE": 2.94, "TASK": 3.93, "HSE06": 4.2}, "the_polar_phase's_r²SCAN+rVV10_polarisation_across_the_film_uC_per_cm2": 106.3, "its_PBEsol_optical_permittivity": 5.7}, "the_electrodes": {"crystal": "fcc Pt", "face": "Pt(111)", "r²SCAN+rVV10_bulk_a_b_c_A": [3.935, 3.935, 3.935], "principal_strains_to_fit_the_film_percent": [1.8, 1.3], "atomic_planes": 5, "atoms_in_its_first_plane": {"Pt": 8}}, "energy_to_make_it_eV": {"r²SCAN+rVV10": 2.86, "PBEsol": 2.56, "LDA": 2.13, "RPBE": 3.34, "the_methods_agree_in_sign": "yes", "PBEsol_on_a_finer_k-mesh": 2.58, "r²SCAN+rVV10_with_spin": 2.83}, "without_the_defect": {"outcome": "It stays polar, with 102% of the bulk's polarisation across its middle.", "r²SCAN+rVV10_barriers_at_the_bottom_and_top_eV": {"for_electrons": [1.89, 2.22], "for_holes": [1.45, 1.12]}, "r²SCAN+rVV10_upward_field_MV_per_cm": 1.9}, "r²SCAN+rVV10_surroundings": {"the_moved_or_added_atom": {"height_above_the_bottom_cation_plane_A": 15.36, "its_nearest_atoms_A": "N 1.40; Al 1.83; Sc 2.09; Sc 2.10; Al 2.49; N 2.62; N 2.82; N 2.90", "Bader_charge_e": -1.21}, "electrons_that_the_electrode's_own_atoms_gain_at_the_bottom_and_top_by_Bader": [0.0, -0.09], "cation_planes_from_the_bottom": {"height_A": [0.0, 2.51, 5.01, 7.5, 9.98, 12.46, 15.05, 17.58], "cations'_offset_above_their_layer's_anions_A": [0.45, 0.52, 0.52, 0.52, 0.51, 0.51, 0.63, 0.52], "that_offset_in_the_bulk_A": [0.5, 0.5, 0.5, 0.5, 0.5, 0.5, 0.5, 0.5], "states_at_the_Fermi_level_per_eV_and_cation": [0.022, 0.0027, 0.00041, 0.0014, 0.0024, 0.027, 0.048, 0.042], "cations'_mean_Bader_charge_e": [2.23, 2.23, 2.23, 2.23, 2.23, 2.23, 2.22, 2.19], "that_offset_without_the_defect_A": [0.44, 0.52, 0.52, 0.51, 0.51, 0.51, 0.51, 0.56], "the_defect's_shift_of_the_bands_against_the_Fermi_level_eV": [0.02, 0.04, 0.05, 0.06, 0.14, 0.13, 0.02, 0.07]}}, "r²SCAN+rVV10_structure": {"formula": "Sc16N49Al32Pt40", "cell_A": [[5.636, 0.0, 0.0], [0.0, 9.81, 0.0], [1.511, -0.719, 31.549]], "only_these_atoms_are_printed": "those within 4.5 Å of the defect", "atoms_x_y_z_A": "N 0.15 3.12 11.87; N 0.13 6.74 11.92; N 2.65 4.97 11.98; Sc 4.76 4.91 12.23; Al 1.91 6.62 12.53; Al 4.75 8.19 12.53; N 4.70 4.57 14.28; N 1.85 3.18 14.39; N 4.68 1.75 14.39; N 4.73 8.18 14.41; N 1.90 6.77 14.44; Al 0.10 3.16 14.98; Al 2.90 1.74 15.00; Al 2.97 8.22 15.05; Sc 2.80 4.97 15.06; Al 0.22 6.94 15.21; N 4.81 5.44 15.36; N 0.15 3.28 16.87; N 2.97 1.92 16.89; N 3.09 8.18 16.95; N 0.33 7.05 17.08; N 2.71 5.02 17.41; Sc 4.91 5.15 17.44; Al 4.74 1.87 17.54; Al 1.90 3.30 17.59; Al 4.82 8.38 17.67; Al 2.06 6.81 17.69"}, "run_times": ["r²SCAN+rVV10 relaxation of the film's bulk crystal in VASP (12 atoms): 1,844 s on 32 vCPUs (AMD EPYC).", "r²SCAN+rVV10, PBEsol, LDA, RPBE, TASK band edges of the film's bulk crystal in VASP (12 atoms): 82 s on 32 vCPUs (Intel Xeon).", "HSE06 band edges of the film's bulk crystal in VASP (12 atoms): 927 s on 32 vCPUs (AMD EPYC).", "r²SCAN+rVV10 Berry phases and PBEsol optical permittivity of the film's bulk crystal in VASP (12 atoms): 672 s on 32 vCPUs (AMD EPYC).", "r²SCAN+rVV10 relaxation of an electrode's bulk crystal in VASP (4 atoms): 309 s on 16 vCPUs (AMD EPYC).", "r²SCAN+rVV10 relaxation and single points of a molecule in VASP (2 atoms): 178 s on 16 vCPUs (AMD EPYC).", "search for an interface's structure with the learned potential PET-MAD, 2 runs (88 atoms): 387 to 503 s each on 32 vCPUs (AMD EPYC, Intel Xeon).", "first relaxation of a capacitor with the learned potential PET-MAD, 7 runs (112 to 136 atoms): 14 to 24 s each on 8 vCPUs (AMD EPYC).", "r²SCAN+rVV10 relaxation of a capacitor in VASP, with steps from PET-MAD, 9 runs (112 to 137 atoms): 1,285 to 2,633 s each on 32 vCPUs (AMD EPYC, Intel Xeon).", "search for a defect's site with the learned potential PET-MAD (136 atoms): 118 s on 32 vCPUs (AMD EPYC).", "r²SCAN+rVV10 single point of a capacitor in VASP, with Bader charges by critic2, 2 runs (136 to 137 atoms): 921 to 1,056 s each on 32 vCPUs (AMD EPYC, Intel Xeon).", "PBEsol, LDA, RPBE single points of a capacitor in VASP, 2 runs (136 to 137 atoms): 996 to 1,065 s each on 32 vCPUs (AMD EPYC, Intel Xeon).", "PBEsol single point of a capacitor in VASP, 2 runs (136 to 137 atoms): 763 to 1,068 s each on 32 vCPUs (AMD EPYC, Intel Xeon).", "r²SCAN+rVV10 single point of a capacitor with spin in VASP, 2 runs (136 to 137 atoms): 1,954 to 4,445 s each on 32 vCPUs (AMD EPYC, Intel Xeon).", "TASK single point of a capacitor in VASP (136 atoms): 928 s on 32 vCPUs (Intel Xeon).", "r²SCAN+rVV10 band edges and Berry phase of a crystal that repeats the film's middle in VASP (12 atoms): 83 s on 32 vCPUs (AMD EPYC)."]}